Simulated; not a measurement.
{"reaction": "Rh(C2H4)Cp + CH3OH → RhH(C2H4)(CH3O)Cp", "what": "Oxidative addition in the gas: the metal inserts into the O–H bond of CH3OH.", "abbreviations": {"Cp": "cyclopentadienyl, C5H5"}, "about": "One reaction of two uncharged molecules in the gas. The first is a precursor for atomic layer or chemical vapour deposition, a fragment of one or the product of its earlier exchanges, and the other a co-reactant, etchant, by-product or radical that it may meet. Such reactions run where doses overlap, and are only analogues of those on a surface. The reaction was listed by rule, so the same pair may react faster in another way, and its molecules may never have been made. Each is taken as a monomer, though some, such as BH3 and many of Al's, dimerise. Formulas show which atoms are joined, and no multiple bonds.", "method": {"program": "PySCF 2.15.1, in Gaussian basis sets with density fitting. Elements beyond Kr have scalar-relativistic core potentials, and lighter ones no relativity.", "search": "The learned potential OrbMol-v2 searched each molecule's shapes, conformers and spins. It sought the path from random guesses with the bonds half made, and by drawing the free molecules together, and followed each saddle down on both sides. Isomers of one complex are taken to interconvert freely.", "structures": "The lowest few forms of each molecule and the lowest path's saddles were relaxed in ωB97X-D3(BJ), in def2-TZVP with def2-SVP on C and H. So were that path's intermediates, and the reactants' complex and the deepest one where the potential binds them by over 34 kJ/mol, in one whole spin. That functional also gave the harmonic vibrations (by finite differences), the dipoles, the Mayer bond orders and the Hirshfeld charges, whose free atoms are spherical, spin-restricted Hartree–Fock ones.", "energies": "Single points on those structures in def2-TZVPD, with no counterpoise correction. ωB97M-V is the main method, and each molecule has the spin that is lowest in it. Open shells are unrestricted, and so is a singlet saddle, pair's complex or molecule with a partly filled d shell, where ωB97X-D3(BJ) finds that lower. Those states were tested for stability only in that functional, from which the others start. The d⁰ molecules of Cr, Ru and Os were tested too, unless a doubt says otherwise, but are taken as open shells only where all four functionals prefer that by 8 kJ/mol or more, since exact exchange favours it. Other singlet molecules are restricted and untested. r²SCAN has no exact exchange, and usually puts barriers too low. Spin–orbit coupling is left out, but for the levels of free O, OH and halogen atoms, which are from separate first-order PBE0 runs in our DFT code.", "thermal_terms": "Ideal gases at 1 bar, of rigid rotors with unscaled harmonic vibrations, each in one conformer. The entropy of modes under about 100 cm⁻¹ is damped by Grimme's formula. All the methods share these terms.", "rates": "Transition-state theory from the free reactants over each saddle, with Eckart's tunnelling. That is in series with their meeting, as hard spheres 5 Å across, and with the products' parting, by detailed balance with such a meeting (or for a single product, with its falling apart at kT/h). They're forward rates, in the limit of high pressure, with any complex in a steady state. An error of 10 kJ/mol changes one eightfold at 300 °C. The shared entropies' error can be tenfold too, and isn't in the spread."}, "known_errors": ["Against measurements on small molecules, ωB97M-V missed three of our five marks. Its reaction enthalpies are off by 7 kJ/mol on average (8%) in 27 cases with no transition metal, which passed, and by 20 (24%) in 14 with one, which missed. Its 16 rates of abstraction are off threefold on average, which passed. Its 12 other rates are off twentyfold, and their changes between like cases by 106%, which missed. The worst are its only two of transition metals: Ti(NMe2)4 with NH3 is ten million times too slow, for no known reason, and Fe(CO)4 with H2, which changes spin, 20,000 times too fast. Its 20 activation energies are off by 7 kJ/mol (42%), which missed. In that order CCSD(T), which lacks that Ti case, is off by 6%, 16%, elevenfold, eightfold and 21%. Four more cases have no calculated rate. Nearly all the rates are of silanes and germanes, and none is of Mo, W, Ru, Rh or Ir, nor of an exchange between centres, a silylation, an addition to an oxo or a transfer of O.", "In 47 random cases with a rate, most of them small, a separate search from other random starts gave one over ten times higher in 1 (2%), by 300,000 times, and over ten times lower in 2.", "DFT refines only the potential's lowest saddle for a stage, unless that fails. "], "molecules": {"Rh(C2H4)Cp": {"spin": "singlet", "other_spins_over_it_kJ_mol": {"triplet": {"ωB97M-V": 27.5, "PW6B95-D3(BJ)": 28.3, "PBE0-D3(BJ)": 26.4, "r²SCAN-D4": 26.0}}, "charges_e": ["Rh +0.31"], "dipole_D": 0.88, "symmetry_number": 1}, "CH3OH": {"spin": "singlet", "reacting_bonds": ["O–H 0.96 Å, order 0.98"], "charges_e": ["O -0.26"], "dipole_D": 1.78, "symmetry_number": 1}, "RhH(C2H4)(CH3O)Cp": {"spin": "singlet", "reacting_bonds": ["Rh–O 1.99 Å, order 0.68", "Rh–H 1.53 Å, order 0.82"], "charges_e": ["Rh +0.42"], "dipole_D": 3.35, "symmetry_number": 1}}, "the_parted_bond_in_the_product": "O–H 2.37 Å, order 0.02", "reaction_enthalpy_at_298_K_kJ_mol": {"ωB97M-V": -26.6, "PW6B95-D3(BJ)": -21.7, "PBE0-D3(BJ)": -27.3, "r²SCAN-D4": -61.0, "range": "39.3 kJ/mol, 115% of their mean size", "signs": "agree"}, "of_which_zero_point_kJ_mol": 2.0, "reaction_entropy_at_298_K_J_mol_K": -170.7, "ωB97M-V_reaction_free_energy_at_1_bar_kJ_mol": {"100 °C": 37.5, "200 °C": 55.0, "300 °C": 72.4, "400 °C": 89.6}, "paths": [{"whole_spin": "singlet", "tries": 208, "path": "The lowest found. A lower one may exist.", "stages": [{"saddle_between": "the reactants' complex and the product, by descents on the potential, whose saddle is like this one", "imaginary_mode_cm-1": "1114i", "enthalpy_over_the_free_reactants_at_298_K_kJ_mol": {"ωB97M-V": 24.4, "PW6B95-D3(BJ)": 26.3, "PBE0-D3(BJ)": 17.9, "r²SCAN-D4": -13.4, "range": "39.7 kJ/mol, 194% of their mean size", "signs": "differ"}, "of_which_zero_point_kJ_mol": -2.9, "entropy_at_298_K_J_mol_K": -173.3, "parting": ["O–H 1.46 Å, order 0.28"], "forming": ["Rh–O 2.07 Å, order 0.47", "Rh–H 1.56 Å, order 0.62"], "charge_on_the_first_reactants_atoms_e": 0.2, "structure_Å": "Rh 0.00 0.00 0.00; C -0.95 0.12 -1.87; H -0.38 -0.49 -2.58; H -1.10 1.17 -2.15; C -1.82 -0.51 -0.96; H -1.96 -1.60 -1.01; H -2.66 0.04 -0.52; C 1.73 1.29 0.83; H 2.78 1.15 0.55; C 1.04 0.58 1.88; H 1.49 -0.13 2.57; C -0.30 1.05 1.91; H -1.08 0.75 2.61; C -0.46 1.96 0.82; H -1.38 2.49 0.57; C 0.83 2.16 0.20; H 1.04 2.82 -0.64; C 2.00 -2.15 -0.19; H 2.79 -1.42 -0.45; H 1.97 -2.23 0.92; H 2.29 -3.13 -0.59; O 0.75 -1.79 -0.73; H -0.23 -1.51 0.32"}], "lowest_complexes_found": [{"what": "the reactants' complex", "enthalpy_over_the_free_reactants_at_298_K_kJ_mol": {"ωB97M-V": -70.6, "PW6B95-D3(BJ)": -62.0, "PBE0-D3(BJ)": -63.6, "r²SCAN-D4": -71.6, "range": "9.6 kJ/mol, 14% of their mean size", "signs": "agree"}, "entropy_at_298_K_J_mol_K": -161.6, "parting": ["O–H 0.97 Å, order 0.95"], "forming": ["Rh–O 2.20 Å, order 0.24", "Rh–H 2.64 Å, order 0.00"], "charge_on_the_first_reactants_atoms_e": -0.16}]}], "rates": {"°C": [100, 200, 300, 400], "log10_rate_constant_cm3_per_molecule_and_s": {"ωB97M-V": [-18.5, -17.8, -17.2, -16.8], "PW6B95-D3(BJ)": [-18.8, -18.0, -17.4, -16.9], "PBE0-D3(BJ)": [-17.6, -17.0, -16.6, -16.3], "r²SCAN-D4": [-13.6, -13.8, -13.9, -14.0], "range": [5.2, 4.2, 3.5, 2.9]}, "ωB97M-V_log10_chance_per_collision": [-9.2, -8.4, -7.9, -7.5], "ωB97M-V_limited_at_300_°C_by": "a saddle", "ωB97M-V_tunnelling_factor_at_the_highest_saddle": [2.3, 1.7, 1.4, 1.3]}, "doubts": ["A single product has to lose its energy in collisions, so at a reactor's low pressure the rate can be far lower, or the product may fall apart in another way."], "run_times": ["search over shapes, conformers and spins, with the learned potential OrbMol-v2, 3 runs (6 to 23 atoms): 12 to 297 s each on 4 vCPUs (AMD EPYC, Intel Xeon).", "ωB97X-D3(BJ) relaxations and vibrations, and single points in four functionals, in PySCF, 2 runs (17 to 23 atoms): 2,237 to 2,816 s each on 8 vCPUs (AMD EPYC).", "ωB97X-D3(BJ) relaxations and vibrations, and single points in four functionals, in PySCF (6 atoms): 31 s on 4 vCPUs (AMD EPYC).", "search for a reaction's path, with the learned potential OrbMol-v2, 2 runs (23 atoms): 827 to 920 s each on 16 vCPUs (AMD EPYC).", "ωB97X-D3(BJ) saddle search and vibrations, and single points in four functionals, in PySCF (23 atoms): 2,181 s on 8 vCPUs (AMD EPYC).", "ωB97X-D3(BJ) relaxation of a complex, its vibrations, and single points in four functionals, in PySCF (23 atoms): 2,677 s on 8 vCPUs (AMD EPYC)."]}